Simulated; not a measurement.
{"formula": "Y3Au4Al4", "space_group": "Immm", "property": "orbital make-up of the electronic states", "method": {"name": "r²SCAN, with Löwdin's projections of the states", "program": "our DFT code", "known_error": "In our tests on 61 crystals, our DFT code and VASP agreed within 0.05 eV on a centre and 1 point on a share nine times in ten, but another choice of orbitals often changes a share by 10 to 60% of itself, and typically moves a centre by 0.1 eV, or by 0.3 for an early metal's d and 0.7 for a metal's p."}, "notes": ["Our DFT code projects the states on free atoms' orbitals, made orthogonal by Löwdin's method, and our own script averages over energy, so counts and shares are approximate.", "A shell's centre is the mean energy of the middle 80% of its filled states, over all its element's atoms, and its marks are the means around their 10% and 90% points. Its count includes its share of the bonds, so a formally empty shell has one too.", "Energies are from the Fermi level, and states are counted down to −12 eV, or −17 for Y 4d and Al 3p. A shell may have gaps between its marks, so its centre is a mean and needn't be a level. Weight in a distant band can pull a mark far out, and the centre too.", "Densities of states are of both spins, and are converged to about 5%, except beside narrow peaks and in dips. Those at the Fermi level are averaged over about 0.1 eV, so beside a steep edge they take in its tail.", "The rest of the states lies in shells that aren't named, such as most elements' outer s, or in no orbital, as between the atoms. Most metals' empty p shells aren't projected on, so their neighbours' counts and shares take in part of that weight.", "The d shell of Y is wide enough to take in part of the neighbours' states, so its weight in the filled states and at the Fermi level can be too high.", "These states are calculated without spin–orbit coupling, which would split Au 5d."], "values": {"filled_shells": {"Y 4d": {"electrons_per_atom": 2.1, "centre_eV": -2.5, "lower_mark_eV": -6.4, "upper_mark_eV": -0.2}, "Au 5d": {"electrons_per_atom": 9.5, "centre_eV": -5.54, "lower_mark_eV": -6.5, "upper_mark_eV": -4.4}, "Al 3p": {"electrons_per_atom": 2.4, "centre_eV": -3.32, "lower_mark_eV": -7.2, "upper_mark_eV": -0.6}}, "states_at_the_fermi_level_per_eV_per_atom": 0.5, "mean_states_per_eV_per_atom_in_ranges_from_the_fermi_level": {"−1.5 to 0 eV": 0.48, "−0.3 to 0 eV": 0.52, "0 to 0.3 eV": 0.51, "0 to 1.5 eV": 0.38}, "shares_at_the_fermi_level_percent": {"Y 4d": 51, "Al 3p": 24, "Au 5d": 5, "the rest": 19}, "states_at_the_fermi_level_per_eV_per_atom_of_its_element": {"Y 4d": 0.95, "Au 5d": 0.072, "Al 3p": 0.33}}, "structure": {"cell": {"a": 4.239, "b": 7.184, "c": 14.465}, "sites": [["Y", "2a", 0, 0, 0], ["Y", "4j", 0.5, 0, 0.3793], ["Au", "4h", 0, 0.2033, 0.5], ["Au", "4i", 0, 0, 0.2195], ["Al", "8l", 0, 0.3072, 0.3258]], "relaxed_in": "r²SCAN", "starting_structure": "a guess, made by putting other elements into another crystal's structure, and relaxing or resizing it with learned potentials"}, "ground_state": {"method": "r²SCAN", "program": "our DFT code", "energy_above_hull_meV_per_atom": 1, "magnetic_order": "none"}, "notes_on_the_results": {"notes": ["Within 1.5 eV of the Fermi level the density of states, per eV and atom and averaged over about 0.1 eV, is highest (0.60) at −0.40 eV. It stays above half of that from −2.33 to +0.68 eV, which reaches beyond those 1.5 eV. Within 1.5 eV of the Fermi level it is lowest (0.20) at +1.05 eV."]}, "run_times": {"this_property": ["Our DFT code, r²SCAN single point with density of states (11 atoms, 9×9×9 k-mesh, 16×16×16 k-mesh for the density of states): 50 s on 16 vCPUs (AMD EPYC)."]}}